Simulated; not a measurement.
{"formula": "Rb6ScS4", "space_group": "P6_3mc", "property": "orbital make-up of the electronic states", "method": {"name": "r²SCAN+rVV10, with Löwdin's projections of the states", "program": "our DFT code", "known_error": "In our tests on 61 crystals, our DFT code and VASP agreed within 0.05 eV on a centre and 1 point on a share nine times in ten, but another choice of orbitals often changes a share by 10 to 60% of itself, and typically moves a centre by 0.1 eV, or by 0.3 for an early metal's d and 0.7 for a metal's p."}, "notes": ["Our DFT code projects the states on free atoms' orbitals, made orthogonal by Löwdin's method, and our own script averages over energy, so counts and shares are approximate.", "A shell's centre is the mean energy of the middle 80% of its filled states, over all its element's atoms, and its marks are the means around their 10% and 90% points. Its count includes its share of the bonds, so a formally empty shell has one too.", "Energies are from the Fermi level, and states are counted down to −17 eV. A shell may have gaps between its marks, so its centre is a mean and needn't be a level. Weight in a distant band can pull a mark far out, and the centre too.", "Densities of states are of both spins, and are converged to about 5%, except beside narrow peaks and in dips. Those at the Fermi level are averaged over about 0.1 eV, so beside a steep edge they take in its tail.", "The empty d shell of Rb isn't projected on, though those of Ca, Sr and Ba are. So the other atoms' figures take in part of that weight, and can read up to about a fifth higher than they would beside one of those three.", "The d shell of Sc is wide enough to take in part of the neighbours' states, so its weight in the filled states and at the Fermi level can be too high.", "These states are calculated without spin–orbit coupling, which would split Rb 4p."], "caution": "Some of these results are doubtful; see the notes after them.", "structure": {"cell": {"a": 10.568, "c": 7.891}, "sites": [["Rb", "6c", 0.1349, 0.8651, 0], ["Rb", "6c", 0.4693, 0.5307, 0.3069], ["Sc", "2b", "1/3", "2/3", 0.7062], ["S", "2b", "1/3", "2/3", 0.0179], ["S", "6c", 0.207, 0.793, 0.6036]], "relaxed_in": "r²SCAN+rVV10", "starting_structure": "a guess, made by putting other elements into another crystal's structure, and relaxing or resizing it with learned potentials"}, "values": {"filled_shells": {"Rb 4p": {"electrons_per_atom": 6.0, "centre_eV": -13.64, "lower_mark_eV": -14.1, "upper_mark_eV": -13.3}, "Sc 3d": {"electrons_per_atom": 1.7, "centre_eV": null, "lower_mark_eV": null, "upper_mark_eV": -3.6}, "S 3p": {"electrons_per_atom": 5.2, "centre_eV": -3.97, "lower_mark_eV": -4.6, "upper_mark_eV": -3.4}}, "states_at_the_fermi_level_per_eV_per_atom": 0.12, "mean_states_per_eV_per_atom_in_ranges_from_the_fermi_level": {"−1.5 to 0 eV": 0.061, "−0.3 to 0 eV": 0.13, "0 to 0.3 eV": 0.12, "0 to 1.5 eV": 0.7}, "shares_at_the_fermi_level_percent": {"Sc 3d": 9, "S 3p": 3, "the rest": 88}, "states_at_the_fermi_level_per_eV_per_atom_of_its_element": {"Sc 3d": 0.11, "S 3p": 0.011}}, "ground_state": {"method": "r²SCAN+rVV10", "program": "our DFT code", "energy_above_hull_meV_per_atom": 0, "magnetic_order": "none"}, "notes_on_the_results": {"notes": ["Part of Sc 3d lies far down, among the s bands, which pull its lower mark down to −10.2 eV, and can pull its centre too, which comes out at −4.35 eV, so neither is given as a value.", "Within 1.5 eV of the Fermi level the density of states, per eV and atom and averaged over about 0.1 eV, is highest (1.59) at +1.25 eV. It stays above half of that from +0.73 to +1.43 eV. Unaveraged, it is under 0.002, as in a gap or a very light band, from about −3.27 to −0.73 eV.", "The rest of the states lies in shells that aren't named, such as most elements' outer s, or in no orbital, as between the atoms. At the Fermi level it is so large that the named shells are a poor description. Most metals' empty p shells aren't projected on, so their neighbours' counts and shares take in part of that weight.", "The remaining notes are on the crystal's structure and ground state.", "The ground state's bands, in r²SCAN+rVV10, touch or overlap only slightly, and that functional can close a real gap."]}, "run_times": {"this_property": ["Our DFT code, r²SCAN+rVV10 single point with density of states (22 atoms, 4×4×4 k-mesh, 441-point k-mesh for the density of states): 92 s on 16 vCPUs (Intel Xeon)."]}}